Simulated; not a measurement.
{"film": "amorphous In–Ga–Zn oxide (In:Ga:Zn = 10:1:1)", "defect": "one added O", "series": "Added O atoms in amorphous In–Ga–Zn oxide (In:Ga:Zn = 10:1:1), from site to site", "method": "Plane-wave PAW DFT in our DFT code, at the one k-point (¼, ¼, ¼) and at the film's own fixed lattice. r²SCAN found the structures, with the middle of a smooth cutoff at 330 eV in the searches and then at 540 eV. HSE06, DD-PBE0 and HISS are single points at those structures, at 510 eV. DD-PBE0 has 1/ε∞ = 0.25 of exact exchange, by the film's calculated ε∞, and HISS is a double range-separated hybrid. An even number of electrons was relaxed without spin, and then tested for a lower magnetic state in r²SCAN, but in the hybrids only at a peroxide's saddles with a narrow gap. \"HSE06, relaxed\" is no single point, but has each structure converged again in HSE06. At each charge DFT relaxed starting structures about the site. Where a first round of those gave a form of the wanted sort, with an even number of electrons, a learned potential proposed more. The lowest form of that sort was taken, which needn't be the lowest in the cell. Where hops were searched, it then settled, step by step, into any lower minimum that it reaches with its charge kept, either over less than 0.2 eV or, if that minimum is no hop away, by a way no higher than its lowest hop. The film wasn't annealed about it. At −2 the added O is an oxide ion like the rest, and is taken to be the one that is left over when all O are matched to the perfect film's sites by the least movement. At 0 two O are bonded, as a peroxide. The first starts lay within about 3.5 Å of the chosen O, and were followed wherever they relaxed to. The charge −1, which has one hole within 4.2 Å of the added O, was searched from their forms. A single hole counts as trapped if two atoms have at least 0.45 of its spin in r²SCAN, by Hirshfeld's moments. r²SCAN tends to spread a hole, and to distort the film too little about it. It may find none where a hybrid would, and the hybrids' single points may bind one too weakly. That, or a missed form, would make the correlation energy U too low. So a hole was also relaxed in HSE06 directly, with the metals pushed back from one O near the defect, and the spin set there. It began from r²SCAN's lowest minimum, or from the form with no hole, and r²SCAN's starts may include its result. In \"HSE06, relaxed\", levels and comparisons between sites take the lower of the two forms, unless that hole went over 4.2 Å away. Where it's over 0.1 eV the lower, those comparisons leave out the other methods' values that involve this charge, as a film's means always do. They leave out those values in every method where HSE06's hole didn't stay at the defect, and r²SCAN's lies over 0.2 eV above one that spread or went elsewhere. A hop moves the defect by over 1.5 Å, or changes which anions are bonded to each other. It keeps its charge all the way, and in r²SCAN has a barrier back of at least 0.15 eV. Ways on which the charge leaves for a band weren't aimed at, and don't count. An oxide ion often moves by pushing on the next, so any O within 3 Å of it may make that move. But where the spare's own place moves no more than 1.5 Å, it's called a rearrangement, and isn't ranked among the ion's hops. A peroxide's paths were searched without spin, so a lower one on which its two holes part would be missed. A hop's barrier is r²SCAN's highest saddle over the start, with no zero-point energy or correction for images. Where it has several, those within 0.1 eV of that one were tested too, and some lower ones, as where its prefactor is large. So was every saddle at which a peroxide's bond is over 1.6 Å long, or shared with a third O, as the hybrids raise those. Its rate adds the waiting time over any of them that lengthens the wait by a quarter or more in some method. An untested one may still be the slowest. A rate is along that one way, and counts no time in any minimum but the start. A hop's end may fall further. A single hop may be undone, so these aren't the activation energies of diffusion. Climbing-image nudged elastic bands (NEBs) ran towards the likeliest neighbouring minima. A saddle was sought at each hump, and any that converged was relaxed down both sides, until saddles, or NEBs with no hump, joined the two ends, or a few rounds had run. The lowest hops found are given, with each sort of end in turn. Rates are from harmonic transition-state theory with quantum modes and no thermal expansion, times Skodje and Truhlar's tunnelling factor for a parabolic barrier. A prefactor is one saddle's rate divided by exp(−barrier/kT), so it includes the zero-point energy, which the barrier leaves out. Every method's rate has r²SCAN's prefactor, in which any other mode within 15 cm⁻¹ of zero counts as 15. The modes are the whole cell's, at the lower cutoff. Structures and charges are r²SCAN's. A way that was still unjoined after a few rounds of NEBs was dropped, unless those put it under every joined hop, in which case more were run. In, Ga and Zn count as bonded to O, F or N within 2.65, 2.35 and 2.5 Å, and to Cl within 0.35 more. Two anions are bonded within 2.1 Å, or 2.3 with Cl. A metal's count of O leaves out an added O₂. Its bond to O is broken or made if it passes that length by 0.15 Å on both sides.", "film's_making": "The film is modelled by 7 cubic, periodic and stoichiometric cells of 177 atoms, with no surface and no hydrogen of their own. A learned potential cooled each from a melt, at 30 K/ps from 1,900 to 700 K, at no pressure. Most compositions were cooled more slowly, but those like this one then tend to crystallise. 1 more of this film's cells was dropped for beginning to crystallise. r²SCAN relaxed the cells to zero pressure, though a cube keeps a shear stress of about 1 GPa, and aged them: it put a vacancy (neutral, and +2) or a proton at each O, or a hydride beside each metal atom, relaxed, undid that and relaxed again, and kept any form that was over 0.04 eV lower with no O–O or metal–metal bond. A wider search can still find lower ones. A sputtered or ALD film isn't made so, and its structure may differ.", "known_errors": "At 14 sites of seven such defects in two compositions, r²SCAN's search was repeated with about twice the starts and paths. Two, of F and Cl in an O's place, found lower starts and hadn't ended. Of the others' 14 lowest barriers, eight stayed within 0.05 eV, and six fell, by 3 to 23%, so a lower hop is often missed. Converged again in cells four times as large, in r²SCAN at the lower cutoff, 13 barriers moved by 0.06 eV (root mean square; 4% of their mean), and one of them by about 20%. Another, which moves 26 atoms, didn't converge there. At the same structures, 94 r²SCAN barriers, none of them O₂'s, differed in VASP by 0.05 eV (root mean square; 4% of their mean), and the oxide ion's by 9%. Against the RPA at the same structures, 131 barriers of F, Cl, N₂ and the oxide ion differed by 8% in r²SCAN, 4% in HSE06, 5% in DD-PBE0 and 14% in HISS (root mean squares, over their mean of 1.3 eV). But 31 of a peroxide were on average 5% under the RPA's in r²SCAN, and 28% over it in HSE06, 33% in DD-PBE0 and 55% in HISS. These defects' prefactors weren't tested, and nor was the harmonic approximation.", "lab_check": "We know of no measured barrier or rate that is surely this defect's, so these values are unchecked.", "cell": {"atoms": "In60 Ga6 Zn6 O105", "side_Å": 13.31, "film's_density_g/cm³": 6.57}, "site": "cell 2, site 94, an O that was chosen at random, apart from its cell's others", "charges": [{"charge": "−2", "start": {"it_is": "an oxide ion", "its_anions": [{"atom": "O", "its_metals_(and_how_many_O_each_has)": "In at 2.13 Å (5 O), In at 2.14 Å (6 O), In at 2.24 Å (6 O), In at 2.45 Å (6 O)", "Bader_charge_e": -1.31}]}, "other_charges'_lowest_forms,_with_electrons_at_the_conduction_edge": {"0": {"away_Å": 2.8, "over_this_start,_with_that_move_but_no_barrier_eV": {"r²SCAN": 1.36, "HSE06": 1.51, "DD-PBE0": 2.12, "HISS": 2.31, "HSE06, relaxed": 1.56}}, "−1": {"away_Å": 0.1, "over_this_start,_with_that_move_but_no_barrier_eV": {"r²SCAN": 0.47, "HSE06": 0.8, "DD-PBE0": 1.11, "HISS": 1.36, "HSE06, relaxed": 0.84}}}, "search": "22 relaxations at neighbouring places, 14 NEBs and 16 saddles, some of which may be the same", "hops": [{"hop": "the spare oxide ion moves on", "the_spare's_place_moves,_whichever_O_takes_it,_by_Å": 4.05, "saddles_on_the_way": 1, "film's_change": {"furthest_move": "O by 1.68 Å", "move_over_0.5_Å": "4 O", "bonds_broken": "4 In–O", "bonds_made": "3 In–O and 1 Ga–O"}, "saddle": {"its_unstable_mode_moves_most": "O", "moving_O's_metals": "In at 2.00 Å (5 O), In at 2.05 Å (5 O)", "atoms_within_3.5_Å_of_the_moving_O_xyz": "O 0.00 0.00 0.00; In 1.42 0.28 -1.39; In -1.32 -1.48 0.50; In -2.00 0.83 -1.59; O -1.94 -1.31 -1.62; O 2.45 -1.39 -0.42; O -2.49 1.37 0.31; O 0.22 1.96 2.11; In 1.81 -1.60 1.65; O -1.93 -0.70 2.35; O 2.83 1.42 -0.23; O 0.10 -2.94 1.46; O 1.09 2.42 -2.11; In 2.29 1.82 1.85; In -0.55 0.51 3.40", "imaginary_wavenumber_cm⁻¹": 160}, "end": {"it_is": "an oxide ion", "its_anions": [{"atom": "O", "its_metals_(and_how_many_O_each_has)": "Ga at 2.09 Å (5 O), In at 2.20 Å (6 O), In at 2.25 Å (6 O), In at 2.32 Å (5 O)", "Bader_charge_e": -1.33}]}, "end_over_the_start_eV": {"r²SCAN": 0.66, "HSE06": 0.65, "DD-PBE0": 0.65, "HISS": 0.66}, "barrier_eV": {"r²SCAN": 0.86, "HSE06": 0.87, "DD-PBE0": 0.87, "HISS": 0.9, "HSE06, relaxed": 0.87}, "barrier's_range_across_methods": {"eV": 0.03, "percent_of_their_mean": 4}, "zero-point_change_eV": -0.01, "rates": {"100 °C": {"prefactor_THz": 7.8, "log10_of_the_rate_per_second": {"r²SCAN": 1.2, "HSE06": 1.1, "DD-PBE0": 1.1, "HISS": 0.8, "HSE06, relaxed": 1.1}, "range_in_decades": 0.5}, "250 °C": {"prefactor_THz": 7.6, "log10_of_the_rate_per_second": {"r²SCAN": 4.6, "HSE06": 4.5, "DD-PBE0": 4.5, "HISS": 4.2, "HSE06, relaxed": 4.5}, "range_in_decades": 0.3}, "400 °C": {"prefactor_THz": 7.6, "log10_of_the_rate_per_second": {"r²SCAN": 6.4, "HSE06": 6.4, "DD-PBE0": 6.3, "HISS": 6.2, "HSE06, relaxed": 6.3}, "range_in_decades": 0.3}}, "notes": ["At the end, relaxing in HSE06 led to another structure, with a move of 0.6 Å, so that has no value."]}, {"hop": "the spare oxide ion moves on", "the_spare's_place_moves,_whichever_O_takes_it,_by_Å": 2.17, "saddles_on_the_way": 1, "film's_change": {"furthest_move": "O by 2.17 Å", "move_over_0.5_Å": "2 O, 1 In and 1 Zn", "bonds_broken": "5 In–O", "bonds_made": "2 In–O and 1 Zn–O"}, "saddle": {"its_unstable_mode_moves_most": "O", "moving_O's_metals": "In at 2.29 Å (6 O), In at 2.34 Å (6 O), In at 2.37 Å (6 O), In at 2.59 Å (5 O)", "atoms_within_3.5_Å_of_the_moving_O_xyz": "O 0.00 0.00 0.00; In 1.13 -0.42 -1.95; In -0.61 2.20 0.53; In -1.35 -1.93 -0.28; In -0.49 -0.37 2.51; O 0.44 1.44 2.18; O -0.74 -1.40 -2.25; In 2.34 0.99 1.25; O 2.79 0.64 -0.89; O -1.97 -1.56 1.75; O -2.96 -0.55 -0.76; In -2.11 0.28 -2.44; In 1.91 -2.44 0.96; O 2.28 -2.07 -1.13; O -2.39 1.55 1.62; O 1.66 2.85 0.25; O 1.16 -1.57 2.72; O 1.07 1.69 -2.81", "imaginary_wavenumber_cm⁻¹": 57}, "end": {"it_is": "an oxide ion", "its_anions": [{"atom": "O", "its_metals_(and_how_many_O_each_has)": "In at 2.09 Å (5 O), In at 2.09 Å (6 O), In at 2.24 Å (6 O)", "Bader_charge_e": -1.28}]}, "end_over_the_start_eV": {"r²SCAN": 0.42, "HSE06": 0.35, "DD-PBE0": 0.35, "HISS": 0.28, "HSE06, relaxed": 0.31}, "barrier_eV": {"r²SCAN": 1.11, "HSE06": 1.07, "DD-PBE0": 1.07, "HISS": 1.1, "HSE06, relaxed": 1.08}, "barrier's_range_across_methods": {"eV": 0.04, "percent_of_their_mean": 4}, "zero-point_change_eV": 0.0, "rates": {"100 °C": {"prefactor_THz": 4.2, "log10_of_the_rate_per_second": {"r²SCAN": -2.4, "HSE06": -1.8, "DD-PBE0": -1.9, "HISS": -2.2, "HSE06, relaxed": -1.9}, "range_in_decades": 0.5}, "250 °C": {"prefactor_THz": 4.5, "log10_of_the_rate_per_second": {"r²SCAN": 1.9, "HSE06": 2.3, "DD-PBE0": 2.3, "HISS": 2.1, "HSE06, relaxed": 2.3}, "range_in_decades": 0.4}, "400 °C": {"prefactor_THz": 4.6, "log10_of_the_rate_per_second": {"r²SCAN": 4.3, "HSE06": 4.6, "DD-PBE0": 4.6, "HISS": 4.4, "HSE06, relaxed": 4.6}, "range_in_decades": 0.3}}}], "barriers_of_the_other_hops_that_were_found,_in_r²SCAN_at_the_lower_cutoff_eV": [1.26, 1.67, 2.25], "notes": ["In r²SCAN, HSE06 and relaxed HSE06, another charge's lowest form lies under the top of every hop that was found, so it may sooner change its charge. Doing so in place may take more."]}, {"charge": "0", "start": {"it_is": "a peroxide ion", "bonds": ["O–O at 1.463 Å"], "its_anions": [{"atom": "O", "its_metals_(and_how_many_O_each_has)": "In at 2.13 Å (5 O), In at 2.20 Å (6 O)", "Bader_charge_e": -0.71}, {"atom": "O", "its_metals_(and_how_many_O_each_has)": "In at 2.14 Å (6 O), In at 2.29 Å (6 O), In at 2.47 Å (6 O)", "Bader_charge_e": -0.7}]}, "other_charges'_lowest_forms,_with_electrons_at_the_conduction_edge": {"−1": {"away_Å": 2.8, "over_this_start,_with_that_move_but_no_barrier_eV": {"r²SCAN": -0.88, "HSE06": -0.7, "DD-PBE0": -1.01, "HISS": -0.95, "HSE06, relaxed": -0.72}}, "−2": {"away_Å": 2.8, "over_this_start,_with_that_move_but_no_barrier_eV": {"r²SCAN": -1.36, "HSE06": -1.51, "DD-PBE0": -2.12, "HISS": -2.31, "HSE06, relaxed": -1.56}}}, "search": "36 relaxations at neighbouring places, 18 NEBs and 23 saddles, some of which may be the same", "hops": "None is given.", "barriers_of_the_other_hops_that_were_found,_in_r²SCAN_at_the_lower_cutoff_eV": [1.03, 1.09, 1.35, 1.48, 1.59, 1.79], "notes": ["r²SCAN's search also met a minimum 0.76 eV under the start, with the defect 2.6 Å away and 2 of the atoms moved by over 0.5 Å.", "In r²SCAN, HSE06, DD-PBE0, HISS and relaxed HSE06, another charge's lowest form lies under this one, so it may sooner change its charge in a film that has free electrons. Doing so in place may take more."]}], "note_on_the_runs": "A run of rough relaxations has up to four, with the time of all and the steps of the longest.", "run_times": ["rough r²SCAN relaxations of a search, in our DFT code, 15 runs (178 atoms): 578 to 1,600 s each on 4 vCPUs (AMD EPYC, Intel Xeon).", "rough r²SCAN bands, with their saddles and descents, in our DFT code, 32 runs (178 atoms): 309 to 5,207 s each on 4 vCPUs (AMD EPYC, Intel Xeon).", "r²SCAN saddle search and single point, in our DFT code, 3 runs (178 atoms): 1,174 to 3,811 s each on 8 vCPUs (Intel Xeon).", "single points in HSE06, DD-PBE0, HISS, with the search for lower states, in our DFT code, 6 runs (178 atoms): 49 to 500 s each on one H100.", "HSE06 saddle search and single point, in our DFT code, 2 runs (178 atoms): 35 to 38 s each on one H100.", "r²SCAN relaxation and single point, in our DFT code, 3 runs (178 atoms): 251 to 921 s each on 8 vCPUs (AMD EPYC, Intel Xeon).", "HSE06 relaxation and single point, in our DFT code, 3 runs (178 atoms): 25 to 29 s each on one H100.", "the whole cell's rough r²SCAN force constants, by finite differences, in our DFT code, 5 runs (178 atoms): 230 to 253 s each on one H100."]}